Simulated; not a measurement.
{"what": "One H atom of 25 eV hits a rearranged form of amorphous Al₂O₃ with F, along the normal, as an ion from a plasma would", "aimed_at": "point 1 of an evenly scattered sequence", "series": "Other records change one of the energy, the projectile, the angle, the aim and the surface.", "method": "Born–Oppenheimer dynamics on r²SCAN forces from plane-wave PAW DFT in VASP, at a cutoff of 400 eV, with the PAW files Al_GW, O_GW_new, H_GW and F_GW_new, the Γ point, Gaussian smearing of 0.08 eV and no dipole correction. Our script moved the atoms by velocity Verlet, with a varying time step. The slab was relaxed in r²SCAN, to forces of 0.04 eV/Å, and starts at rest, with no thermal or zero-point motion. The H arrives as a neutral atom with 25 eV far from the surface, and stands for an ion that has been neutralised on its way in. It starts spin-polarised, and the total spin is free to change. The atoms at the slab's back are on weak springs, with friction and a mass of at least 16 daltons, so that they take up the shock as a deep solid would. Atoms over 6.0 Å to the side of the first contact have a weaker friction, which takes up what would have spread sideways, unless the projectile has touched them or they're off their sites. Spin-polarised states are tried as atoms come loose. They're also tried every 70 steps while a bond is broken. From 14 fs on, up to 32 more trials come every four steps while a recoil of B, C, N, O, S, Se, Mo or W that has been torn from its bonds has no moment, or has come back with a high spin (when a lower one is tried), and up to 20 of them every ten steps while a bond is broken and there's no spin. A torn recoil counts as loose. If a trial's state is lower, and the atom or group that gains the moment is loose, that gets the difference back as motion, having been pulled back by too high a state. Otherwise the difference is lost. Whatever comes clear of the slab is taken out of the cell, and its energy is corrected for the rest of its way by calculating it and the slab apart. The run ends 60 fs after the last atom had 1 eV or was on its way out, or at a limit of time or steps. It goes on for up to 510 fs after the hardest collision while a halogen, or a projectile heavier than He, is driven in and most of the energy is potential, since it may then rebound. If a bond has changed, an atom other than H is over 2 Å from its place, or the slab has gained or lost an atom, it's then relaxed with its back held, which is a sudden quench. Any fall to another spin state that VASP made by itself, between trials, counts in the total's error.", "surface": "The slab was cut from a glass that the learned potential PET-MAD-S 1.6 quenched from the melt, and that r²SCAN+rVV10 relaxed to zero stress. Its lower part is held, and carries three split water molecules. That potential placed the water, and annealed the slab, and r²SCAN+rVV10 then chose among several forms. The top's F atoms took the places of the hydroxyls from four split water molecules. This is one patch of 1.1 nm² of one glass, whose sites differ from each other and from other patches'. All that, and any count in its name, describes the surface as it was first made. A further search with nothing added, on learned potentials and then in DFT, found a rearranged form, which is the start here. Its energy against the first, in eV a cell, is -1.16 in r²SCAN+rVV10, -1.45 in RPBE and -1.20 in rev-vdW-DF2. Back bonds broken: 5 Al–O and 3 Al–F. New ones: 3 Al–F and 3 Al–O. Some F has gone into the slab, down to 3.6 Å under its top cation. A real surface needn't have this form. For this impact it was repeated sideways, to 2 times the area. The cell is Al₇₂O₁₀₆F₁₆H₁₂, over 222 Å², and 11.4 Å thick. Here only 60 atoms count as its back, and the rest are free.", "known_errors": "This is one trajectory, and no yield or mean. The first collision changes smoothly with the aim and the energy, but what leaves and what damage stays can change wholly with a shift of a few tenths of an Å, as a real surface's vibrations would bring. The surface is undamaged, where one under a plasma is soon disordered. The electrons stay in their ground state, so an ion's neutralisation energy and any heating of the electrons are left out. Along the part of its path that lies no more than 1 Å outside the slab, Lindhard and Scharff's formula puts the projectile's loss to them at 3.3 eV (13% of its energy), which is only a rough guide for so slow an atom, and ignores the slab's gap, which should lessen it. The usual cells' sizes and frictions were tested with the learned potential NEP89 and a ZBL repulsion, on 780 impacts of Ar at 25 to 75 eV on 13 surfaces, against cells of about 800 to 1,500 atoms, which for the amorphous ones were wider but no deeper. The projectile's fate was the same in 97%, and the energy that it kept differed by a mean 0.4% of the impact's. Where either cell lost an atom off its top, both lost as many in about 70%. The counts of broken bonds differed by 28% of their mean. This sort of impact hasn't been checked against measurements.", "depths": "Depths count down from the host's top, which is the highest atom of its own elements in the slab at rest, outside any loose molecule, and are negative above that. Bonds are judged by distance.", "first_atoms_near_the_line_of_flight_in_r²SCAN": [{"atom": "F", "depth_Å": -0.71, "off_the_line_by_Å": 1.32, "bonded_to": "1 Al", "its_shortest_bond_Å": 1.65, "Bader_charge_e": -0.85}, {"atom": "Al", "depth_Å": 0.52, "off_the_line_by_Å": 1.45, "bonded_to": "3 O and 1 F", "its_shortest_bond_Å": 1.65, "Bader_charge_e": 2.49}, {"atom": "O", "depth_Å": 1.28, "off_the_line_by_Å": 0.58, "bonded_to": "3 Al", "its_shortest_bond_Å": 1.79, "Bader_charge_e": -1.66}, {"atom": "Al", "depth_Å": 2.06, "off_the_line_by_Å": 1.29, "bonded_to": "4 O", "its_shortest_bond_Å": 1.77, "Bader_charge_e": 2.49}], "outcome_in_r²SCAN": "The H is reflected, and keeps 21.78 eV (87.1% of its energy). Nothing else leaves within 82 fs. No bond is left broken or new.", "the_trajectory_in_r²SCAN": {"fs": 82, "steps": 177, "the_projectile's_greatest_depth_Å": 1.5, "its_closest_approaches_Å": {"Al": 0.91, "F": 1.32, "O": 0.62}, "what_came_clear": [{"what": "H", "through": "the top", "clear_after_fs": 21, "kinetic_energy_far_away_eV": 21.78, "degrees_from_the_normal": 55, "turned_by_degrees": 125, "cost_of_the_rest_of_its_way_when_taken_out_eV": 0.02}], "greatest_kinetic_energy_of_one_of_the_slab's_atoms_eV": {"Al": {"in_the_trajectory": 1.11, "from_a_head-on_collision_of_two_free_atoms": 3.47}, "O": {"in_the_trajectory": 1.45, "from_a_head-on_collision_of_two_free_atoms": 5.58}, "F": {"in_the_trajectory": 0.03, "from_a_head-on_collision_of_two_free_atoms": 4.78}}, "where_the_energy_is_at_the_end_eV": {"the_motion_of_all_that_left": 21.78, "the_motion_of_all_that_stayed": 1.43, "potential_energy": 1.66, "taken_up_by_friction": 0.11, "lost_by_the_total's_error": 0.02}, "some_steps": {"columns": ["fs", "the projectile's depth, Å", "its kinetic energy, eV", "its nearest atom, Å", "the slab's kinetic energy, eV", "the potential energy, eV"], "rows": [[0.1, -3.23, 25.01, "F 2.85", 0.0, -0.02], [1.0, -2.6, 25.0, "F 2.31", 0.0, 0.0], [2.0, -1.97, 24.88, "F 1.83", 0.0, 0.11], [2.9, -1.34, 24.52, "F 1.47", 0.0, 0.45], [3.8, -0.72, 23.94, "F 1.35", 0.0, 1.01], [4.7, -0.09, 22.85, "O 1.48", 0.01, 2.09], [5.7, 0.52, 21.08, "O 0.92", 0.03, 3.82], [6.5, 1.0, 11.97, "O 0.62", 0.4, 12.67], [10.3, 1.31, 18.32, "O 0.84", 2.56, 4.02], [13.4, 0.46, 21.06, "F 1.65", 1.99, 1.87], [16.4, -0.53, 21.34, "F 1.64", 1.37, 2.2], [20.3, -1.96, 21.81, "O 2.96", 1.2, 1.91], [61.4, null, null, null, 1.58, 1.55]]}}, "the_hardest_collision": {"about": "The step with the greatest force on the projectile, before anything had left. Its potential energy counts from the slab at rest and the projectile far away, and is a single point in each method on r²SCAN's structures.", "fs": 6.5, "depth_Å": 1.0, "nearest_atom": "O", "distance_Å": 0.62, "r²SCAN_force_eV_per_Å": 73.9, "the_projectile's_kinetic_energy_eV": 11.97, "potential_energy_eV": {"r²SCAN": 12.66, "r²SCAN+rVV10": 12.59, "PBEsol": 12.24, "RPBE": 12.76}, "the_methods'_spread": "0.52 eV, which is 2% of the impact's energy", "potential_energy_in_tests_eV": {"r²SCAN with a cutoff of 600 eV": 12.6}}, "starting_structure": {"about": "36 atoms at and beneath the first contact, relaxed in r²SCAN. All places are in Cartesian Å, with x and y from the aim, and z from the host's top. The line of flight crosses x = y = 0 at z = 3.35.", "cell": [[10.29, 10.699, 0.0], [-10.437, 10.699, 0.0], [0.0, 0.0, 25.4]], "r²SCAN_gap_on_these_k-points_eV": 4.71, "atoms": ["F 1.31 0.20 0.71", "O 0.20 2.82 0.00", "Al 1.85 3.52 -0.03", "F 1.88 -3.05 -0.18", "Al -1.27 3.82 -0.18", "Al 0.83 1.19 -0.52", "O -3.38 0.00 -0.87", "F 4.48 -1.76 -0.88", "Al 0.64 -4.19 -0.97", "O 2.32 2.09 -1.09", "O -3.52 -3.07 -1.13", "O -0.54 -2.79 -1.28", "O -2.20 2.72 -1.27", "O -0.52 0.25 -1.28", "Al -4.17 -1.42 -1.35", "Al -2.14 0.96 -1.58", "Al -1.95 -3.92 -1.60", "Al 2.96 -2.70 -1.61", "O 1.78 -1.16 -2.01", "Al 0.00 -1.29 -2.06", "Al 3.75 2.17 -2.23", "O 4.21 0.45 -2.45", "O 1.64 -3.84 -2.53", "F 1.19 4.17 -2.94", "O -4.27 -1.19 -3.12", "Al 3.00 -0.57 -3.15", "O 3.62 -2.26 -3.32", "O -2.57 0.87 -3.34", "O -1.84 -3.98 -3.35", "O 0.15 1.45 -3.55", "O -0.71 -1.29 -3.73", "O 2.84 2.32 -3.78", "Al 1.13 2.76 -3.98", "Al -1.06 0.47 -4.27", "Al -1.14 -2.84 -4.73", "O 2.94 -0.11 -4.80"]}, "run_times": ["r²SCAN relaxation in VASP (206 atoms): 4,001 s on 32 vCPUs (AMD EPYC).", "single points of a free atom or molecule in VASP, in several spin states (r²SCAN), 2 runs (1 atoms): 30 s each on 16 vCPUs (AMD EPYC).", "a leg of a r²SCAN trajectory in VASP, 6 runs (207 atoms): 5,707 to 8,873 s each on 32 vCPUs (AMD EPYC, Intel Xeon).", "single points in VASP (r²SCAN, r²SCAN+rVV10, PBEsol, RPBE), 2 runs (206 to 207 atoms): 693 to 2,302 s each on 32 vCPUs (AMD EPYC, Intel Xeon).", "single points of a free atom or molecule in VASP, in several spin states (r²SCAN, r²SCAN+rVV10, PBEsol, RPBE) (1 atoms): 65 s on 16 vCPUs (AMD EPYC).", "r²SCAN single point in VASP, with Bader's charges by critic2 (206 atoms): 301 s on 32 vCPUs (AMD EPYC).", "single point in VASP (r²SCAN), 2 runs (206 to 207 atoms): 425 to 2,510 s each on 32 vCPUs (AMD EPYC)."]}